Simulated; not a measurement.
{"formula": "HfMnNi6", "space_group": "P4/mmm", "property": "orbital make-up of the electronic states", "method": {"name": "r²SCAN, with Löwdin's projections of the states", "program": "our DFT code", "known_error": "In our tests on 61 crystals, our DFT code and VASP agreed within 0.05 eV on a centre and 1 point on a share nine times in ten, but another choice of orbitals often changes a share by 10 to 60% of itself, and typically moves a centre by 0.1 eV, or by 0.3 for an early metal's d and 0.7 for a metal's p."}, "notes": ["Our DFT code projects the states on free atoms' orbitals, made orthogonal by Löwdin's method, and our own script averages over energy, so counts and shares are approximate.", "A shell's centre is the mean energy of the middle 80% of its filled states, over all its element's atoms, and its marks are the means around their 10% and 90% points. Its count includes its share of the bonds, so a formally empty shell has one too.", "Energies are from the Fermi level, and states are counted down to −12 eV, or −17 for Hf 5d. A shell may have gaps between its marks, so its centre is a mean and needn't be a level. Weight in a distant band can pull a mark far out, and the centre too.", "Densities of states are of both spins, and are converged to about 5%, except beside narrow peaks and in dips. Those at the Fermi level are averaged over about 0.1 eV, so beside a steep edge they take in its tail.", "The rest of the states lies in shells that aren't named, such as most elements' outer s, or in no orbital, as between the atoms. Most metals' empty p shells aren't projected on, so their neighbours' counts and shares take in part of that weight.", "These states are calculated without spin–orbit coupling, which would split Hf 5d.", "The remaining notes are on the crystal's structure and ground state.", "r²SCAN can give a metal moments that are too large, or that the real one lacks, and can choose the wrong order."], "values": {"filled_shells": {"Hf 5d": {"electrons_per_atom": 3.3, "centre_eV": -3.24, "lower_mark_eV": -5.0, "upper_mark_eV": -1.0}, "Mn 3d": {"electrons_per_atom": 5.7, "centre_eV": -2.66, "lower_mark_eV": -4.6, "upper_mark_eV": -0.8}, "Ni 3d": {"electrons_per_atom": 8.8, "centre_eV": -2.1, "lower_mark_eV": -3.8, "upper_mark_eV": -0.8}}, "states_at_the_fermi_level_per_eV_per_atom": 0.53, "mean_states_per_eV_per_atom_in_ranges_from_the_fermi_level": {"−1.5 to 0 eV": 1.72, "−0.3 to 0 eV": 0.53, "0 to 0.3 eV": 0.56, "0 to 1.5 eV": 0.49}, "shares_at_the_fermi_level_percent": {"Ni 3d": 80, "Mn 3d": 5, "Hf 5d": 4, "the rest": 11}, "states_at_the_fermi_level_per_eV_per_atom_of_its_element": {"Hf 5d": 0.19, "Mn 3d": 0.2, "Ni 3d": 0.57}}, "structure": {"cell": {"a": 3.638, "c": 7.227}, "sites": [["Hf", "1a", 0, 0, 0], ["Mn", "1b", 0, 0, 0.5], ["Ni", "1c", 0.5, 0.5, 0], ["Ni", "1d", 0.5, 0.5, 0.5], ["Ni", "4i", 0, 0.5, 0.2604]], "relaxed_in": "r²SCAN", "starting_structure": "a guess, made by putting other elements into a known structure and scaling its cell"}, "ground_state": {"method": "r²SCAN", "program": "our DFT code", "energy_above_hull_meV_per_atom": 42, "magnetic_order": "ferromagnetic"}, "notes_on_the_results": {"notes": ["Within 1.5 eV of the Fermi level the density of states, per eV and atom and averaged over about 0.1 eV, is highest (2.93) at the lower end of that range. Within 1.5 eV of the Fermi level it is lowest (0.12) at +0.55 eV."]}, "run_times": {"this_property": ["Our DFT code, r²SCAN single point with density of states (8 atoms, 500 k-points, 2,916-point k-mesh for the density of states, spin-polarised): 45 s on 16 vCPUs (Intel Xeon)."]}}